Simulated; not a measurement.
{"formula": "NiSc6Se5", "space_group": "C2/m", "property": "magnetic ground state among collinear orders", "method": {"name": "r²SCAN", "program": "dft", "known_error": "On metals of V to Ni other than oxides and halides in our tests, it told rightly whether a magnet has a net moment or is an antiferromagnet in 82 of 96, made strong magnets' net moments 14% too large on average, and gave moments to 13 of 22 that have no magnetic order. Its competing phases and elements may have used any of our builds. Put on one zero, their energies agreed within 0.13 meV per atom in nine of ten, but about one magnetic run in fifty ended in another state."}, "values": {"magnetic_order": "none", "kind_of_order_is_decided_in_this_method": true, "net_moment_μB_per_formula_unit": 0.0}, "structure": {"cell": {"a": 6.702, "b": 11.586, "c": 6.692, "beta": 109.55}, "sites": [["Ni", "2a", 0, 0, 0], ["Sc", "4i", 0.2244, 0, 0.7684], ["Sc", "8j", 0.2264, 0.1509, 0.229], ["Se", "2d", 0, 0.5, 0.5], ["Se", "4g", 0, 0.3342, 0], ["Se", "4h", 0, 0.1752, 0.5]], "relaxed_in": "r²SCAN", "starting_structure": "a guess, made by putting other elements into another crystal's structure, and relaxing or resizing it with learned potentials"}, "ground_state": {"method": "r²SCAN", "program": "dft", "energy_above_hull_meV_per_atom": 0}, "notes_on_the_results": {"notes": ["No lower state came from starting with parallel spins."]}}